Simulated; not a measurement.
{"series": "added HX (0.6 per nm², or 1/4 for each (1×1) cell of the unreconstructed face), on α-cristobalite SiO₂(101) with 4.9 single silanols per nm²", "what_changes": "the halogen X", "about": "These values are gathered from the members' own records, and the series may have further members that aren't given here. A pair of members is compared in the methods that have both. The methods disagree on it if two put it in opposite orders, each by more than any stated margin, and it's otherwise too close to tell if one is within that margin. Signs are counted likewise. A percentage is null where the mean size is within the margin. Agreement between methods doesn't show that they're right.", "quantities": [{"quantity": "the mean energy of HX(g) → HX(surface, split or whole), in eV", "methods_and_checks": ["r²SCAN+rVV10, on the lowest structures that a search on learned potentials and DFT's relaxations found. A mean or a change counts from the starting surface. RPBE, rev-vdW-DF2 and HSE06 are single points on the r²SCAN+rVV10 structures and lattice, and of those only rev-vdW-DF2 has dispersion. The cell keeps the untreated lattice, so a modified layer can be strained. Energies have no zero-point, thermal or spin–orbit terms, and none is a barrier. These values haven't been checked against measurements."], "members": [{"member": "F", "note": "The added atoms lie on the surface, and break none of its back bonds. Still whole: 0 of the 1 HF. Formed, and still on the surface: 1 H₂O.", "r²SCAN+rVV10": -1.04, "RPBE": -0.8, "rev-vdW-DF2": -0.95, "HSE06": -0.94}, {"member": "Cl", "note": "The added atoms lie on the surface, and break none of its back bonds. Still whole: 0 of the 1 HCl. Formed, and still on the surface: 1 H₂O.", "r²SCAN+rVV10": -0.49, "RPBE": -0.23, "rev-vdW-DF2": -0.45, "HSE06": -0.36}], "agreement": {"margin": 0.03, "all methods": {"on_each_member's_sign": {"agree": 2, "disagree": 0}, "on_each_pair's_order": {"agree": 1, "disagree": 0}}, "RPBE against r²SCAN+rVV10": {"on_each_member's_sign": {"agree": 2, "disagree": 0}, "on_each_pair's_order": {"agree": 1, "disagree": 0}, "mean_difference": 0.25, "mean_absolute_difference_as_percent_of_the_mean_size": 32.7, "mean_absolute_difference_in_changes_between_members_as_percent_of_their_mean_size": 3.6}, "rev-vdW-DF2 against r²SCAN+rVV10": {"on_each_member's_sign": {"agree": 2, "disagree": 0}, "on_each_pair's_order": {"agree": 1, "disagree": 0}, "mean_difference": 0.065, "mean_absolute_difference_as_percent_of_the_mean_size": 8.5, "mean_absolute_difference_in_changes_between_members_as_percent_of_their_mean_size": 9.1}, "HSE06 against r²SCAN+rVV10": {"on_each_member's_sign": {"agree": 2, "disagree": 0}, "on_each_pair's_order": {"agree": 1, "disagree": 0}, "mean_difference": 0.115, "mean_absolute_difference_as_percent_of_the_mean_size": 15.0, "mean_absolute_difference_in_changes_between_members_as_percent_of_their_mean_size": 5.5}}}, {"quantity": "the rise of the vacuum level over the slab's inside, in eV", "methods_and_checks": ["r²SCAN+rVV10, on the lowest structures that a search on learned potentials and DFT's relaxations found. A mean or a change counts from the starting surface. RPBE, rev-vdW-DF2 and HSE06 are single points on the r²SCAN+rVV10 structures and lattice, and of those only rev-vdW-DF2 has dispersion. The cell keeps the untreated lattice, so a modified layer can be strained. Energies have no zero-point, thermal or spin–orbit terms, and none is a barrier. These values haven't been checked against measurements."], "members": [{"member": "F", "r²SCAN+rVV10": 0.16, "RPBE": 0.15, "rev-vdW-DF2": 0.15, "HSE06": 0.16}, {"member": "Cl", "r²SCAN+rVV10": -0.01, "RPBE": -0.01, "rev-vdW-DF2": -0.02, "HSE06": -0.01}], "agreement": {"margin": 0.03, "all methods": {"on_each_member's_sign": {"agree": 1, "disagree": 0, "too_close_to_tell": 1}, "on_each_pair's_order": {"agree": 1, "disagree": 0}}, "RPBE against r²SCAN+rVV10": {"on_each_member's_sign": {"agree": 1, "disagree": 0, "too_close_to_tell": 1}, "on_each_pair's_order": {"agree": 1, "disagree": 0}, "mean_difference": -0.005, "mean_absolute_difference_as_percent_of_the_mean_size": 5.9, "mean_absolute_difference_in_changes_between_members_as_percent_of_their_mean_size": 5.9}, "rev-vdW-DF2 against r²SCAN+rVV10": {"on_each_member's_sign": {"agree": 1, "disagree": 0, "too_close_to_tell": 1}, "on_each_pair's_order": {"agree": 1, "disagree": 0}, "mean_difference": -0.01, "mean_absolute_difference_as_percent_of_the_mean_size": 11.8, "mean_absolute_difference_in_changes_between_members_as_percent_of_their_mean_size": 0.0}, "HSE06 against r²SCAN+rVV10": {"on_each_member's_sign": {"agree": 1, "disagree": 0, "too_close_to_tell": 1}, "on_each_pair's_order": {"agree": 1, "disagree": 0}, "mean_difference": 0.0, "mean_absolute_difference_as_percent_of_the_mean_size": 0.0, "mean_absolute_difference_in_changes_between_members_as_percent_of_their_mean_size": 0.0}}}, {"quantity": "the energy to take off H₂O(g), in eV", "methods_and_checks": ["r²SCAN+rVV10. Each value is one local removal from the lowest structure that a search found, with ligands from within 5 Å. What stays behind was only relaxed, so a value is an upper bound, and can jump by several eV between members with the atom that was within reach and how well its hole heals. All the methods share those structures, so their agreement doesn't make such a jump a trend in etching. None has been checked against a measurement. RPBE, rev-vdW-DF2 and HSE06 are single points on the r²SCAN+rVV10 structures and lattice, and of those only rev-vdW-DF2 has dispersion. The cell keeps the untreated lattice, so a modified layer can be strained. Energies have no zero-point, thermal or spin–orbit terms, and none is a barrier."], "members": [{"member": "F", "note": "Bonds cut: none. It had 2 of its 2 ligands already.", "r²SCAN+rVV10": 0.69, "RPBE": 0.36, "rev-vdW-DF2": 0.64, "HSE06": 0.55}, {"member": "Cl", "note": "Bonds cut: none. It had 2 of its 2 ligands already.", "r²SCAN+rVV10": 0.66, "RPBE": 0.35, "rev-vdW-DF2": 0.62, "HSE06": 0.52}], "agreement": {"margin": 0.03, "all methods": {"on_each_member's_sign": {"agree": 2, "disagree": 0}, "on_each_pair's_order": {"agree": 0, "disagree": 0, "too_close_to_tell": 1}}, "RPBE against r²SCAN+rVV10": {"on_each_member's_sign": {"agree": 2, "disagree": 0}, "on_each_pair's_order": {"agree": 0, "disagree": 0, "too_close_to_tell": 1}, "mean_difference": -0.32, "mean_absolute_difference_as_percent_of_the_mean_size": 47.4, "mean_absolute_difference_in_changes_between_members_as_percent_of_their_mean_size": null}, "rev-vdW-DF2 against r²SCAN+rVV10": {"on_each_member's_sign": {"agree": 2, "disagree": 0}, "on_each_pair's_order": {"agree": 0, "disagree": 0, "too_close_to_tell": 1}, "mean_difference": -0.045, "mean_absolute_difference_as_percent_of_the_mean_size": 6.7, "mean_absolute_difference_in_changes_between_members_as_percent_of_their_mean_size": null}, "HSE06 against r²SCAN+rVV10": {"on_each_member's_sign": {"agree": 2, "disagree": 0}, "on_each_pair's_order": {"agree": 0, "disagree": 0, "too_close_to_tell": 1}, "mean_difference": -0.14, "mean_absolute_difference_as_percent_of_the_mean_size": 20.7, "mean_absolute_difference_in_changes_between_members_as_percent_of_their_mean_size": null}}}]}